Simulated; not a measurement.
{"series": "Paramagnetic defects on a site of O in rock-salt MgO, at the charge +1", "what_changes": "what is there (a small v is a vacancy)", "about": "These values are gathered from the members' own records, and the series may have further members that aren't given here. A pair of members is compared in the methods that have both. The methods disagree on it if two put it in opposite orders, each by more than any stated margin, and it's otherwise too close to tell if one is within that margin. Signs are counted likewise. A percentage is null where the mean size is within the margin. Agreement between methods doesn't show that they're right.", "quantities": [{"quantity": "the principal hyperfine coupling of ²⁵Mg, for the shell and along the axis where it's largest in HSE06, in MHz", "methods_and_checks": ["These are calculated by DFT in VASP, in HSE06, a dielectric-dependent PBE0, r²SCAN and PBEsol, all at HSE06's static structure, with no spin–orbit coupling. Even in the hybrids, a small isotropic part can be off by tens of per cent or more for that reason, as each record's tests on radicals show. Each cell has one k-point. For the same spin density a coupling goes as 1/S. Against measured couplings, HSE06's median error in size was 7% for nuclei other than transition-metal guests' own, which passed our check, and 39% for those, which missed it: d³ and d⁵ ions were too small, and the d⁷ and d⁸ ions of Co, Ni and Cu too large."], "members": [{"member": "C_O, S = 3/2", "HSE06": -2.57, "DD-PBE0": -2.64, "r²SCAN": -2.4, "PBEsol": -2.69}, {"member": "N_O, S = 1", "HSE06": 2.39, "DD-PBE0": 2.28, "r²SCAN": 2.31, "PBEsol": 1.96}, {"member": "P_O, S = 1", "HSE06": -3.2, "DD-PBE0": -3.34, "r²SCAN": -2.85, "PBEsol": -3.14}, {"member": "S_O, S = 1/2", "HSE06": 2.55, "DD-PBE0": 2.68, "r²SCAN": 1.86, "PBEsol": 1.35}, {"member": "v_O, S = 1/2", "HSE06": -13.0, "DD-PBE0": -12.8, "r²SCAN": -12.5, "PBEsol": -14.1}], "agreement": {"margin": 1.0, "all methods": {"on_each_member's_sign": {"agree": 5, "disagree": 0}, "on_each_pair's_order": {"agree": 8, "disagree": 0, "too_close_to_tell": 2}}, "DD-PBE0 against HSE06": {"on_each_member's_sign": {"agree": 5, "disagree": 0}, "on_each_pair's_order": {"agree": 8, "disagree": 0, "too_close_to_tell": 2}, "mean_difference": 0.002, "mean_absolute_difference_as_percent_of_the_mean_size": 2.7, "mean_absolute_difference_in_changes_between_members_as_percent_of_their_mean_size": 2.5}, "r²SCAN against HSE06": {"on_each_member's_sign": {"agree": 5, "disagree": 0}, "on_each_pair's_order": {"agree": 8, "disagree": 0, "too_close_to_tell": 2}, "mean_difference": 0.05, "mean_absolute_difference_as_percent_of_the_mean_size": 7.5, "mean_absolute_difference_in_changes_between_members_as_percent_of_their_mean_size": 7.7}, "PBEsol against HSE06": {"on_each_member's_sign": {"agree": 5, "disagree": 0}, "on_each_pair's_order": {"agree": 8, "disagree": 0, "too_close_to_tell": 2}, "mean_difference": -0.558, "mean_absolute_difference_as_percent_of_the_mean_size": 12.3, "mean_absolute_difference_in_changes_between_members_as_percent_of_their_mean_size": 9.5}}}, {"quantity": "the principal hyperfine coupling of ¹⁷O, for the shell and along the axis where it's largest in HSE06, in MHz", "methods_and_checks": ["These are calculated by DFT in VASP, in HSE06, a dielectric-dependent PBE0, r²SCAN and PBEsol, all at HSE06's static structure, with no spin–orbit coupling. Even in the hybrids, a small isotropic part can be off by tens of per cent or more for that reason, as each record's tests on radicals show. Each cell has one k-point. For the same spin density a coupling goes as 1/S. Against measured couplings, HSE06's median error in size was 7% for nuclei other than transition-metal guests' own, which passed our check, and 39% for those, which missed it: d³ and d⁵ ions were too small, and the d⁷ and d⁸ ions of Co, Ni and Cu too large."], "members": [{"member": "C_O, S = 3/2", "HSE06": -8.97, "DD-PBE0": -8.93, "r²SCAN": -9.95, "PBEsol": -8.82}, {"member": "N_O, S = 1", "HSE06": -13.9, "DD-PBE0": -13.4, "r²SCAN": -16.5, "PBEsol": -14.2}, {"member": "P_O, S = 1", "HSE06": -25.4, "DD-PBE0": -25.8, "r²SCAN": -27.8, "PBEsol": -23.4}, {"member": "S_O, S = 1/2", "HSE06": -66.1, "DD-PBE0": -68.9, "r²SCAN": -66.4, "PBEsol": -48.7}, {"member": "v_O, S = 1/2", "HSE06": -19.7, "DD-PBE0": -19.9, "r²SCAN": -21.2, "PBEsol": -19.6}], "agreement": {"margin": 1.0, "all methods": {"on_each_member's_sign": {"agree": 5, "disagree": 0}, "on_each_pair's_order": {"agree": 10, "disagree": 0}}, "DD-PBE0 against HSE06": {"on_each_member's_sign": {"agree": 5, "disagree": 0}, "on_each_pair's_order": {"agree": 10, "disagree": 0}, "mean_difference": -0.572, "mean_absolute_difference_as_percent_of_the_mean_size": 2.9, "mean_absolute_difference_in_changes_between_members_as_percent_of_their_mean_size": 5.6}, "r²SCAN against HSE06": {"on_each_member's_sign": {"agree": 5, "disagree": 0}, "on_each_pair's_order": {"agree": 10, "disagree": 0}, "mean_difference": -1.56, "mean_absolute_difference_as_percent_of_the_mean_size": 5.8, "mean_absolute_difference_in_changes_between_members_as_percent_of_their_mean_size": 4.8}, "PBEsol against HSE06": {"on_each_member's_sign": {"agree": 5, "disagree": 0}, "on_each_pair's_order": {"agree": 10, "disagree": 0}, "mean_difference": 3.87, "mean_absolute_difference_as_percent_of_the_mean_size": 14.9, "mean_absolute_difference_in_changes_between_members_as_percent_of_their_mean_size": 29.7}}}]}